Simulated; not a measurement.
{"series": "Local modes of P on a site of In paired with another defect, in zinc-blende InP", "what_changes": "the partner, with the pair's charge", "about": "These values are gathered from the members' own records, and the series may have further members that aren't given here. A pair of members is compared in the methods that have both. The methods disagree on it if two put it in opposite orders, each by more than any stated margin, and it's otherwise too close to tell if one is within that margin. Signs are counted likewise. A percentage is null where the mean size is within the margin. Agreement between methods doesn't show that they're right.", "quantities": [{"quantity": "the harmonic wavenumber of the highest local vibrational mode of the defect's light atoms and their neighbours, in cm⁻¹", "methods_and_checks": ["Plane-wave PAW DFT in VASP, by finite displacements, in cells of 64 to 224 sites. Each method relaxes the defect itself, on one fixed lattice. A mode counts as local only outside the host's phonon bands, so a defect with none may still vibrate faster than one whose mode lies in a gap between them. Another method's value is for the mode that is highest in r²SCAN, though it may not be that method's own highest. It's r²SCAN's value times their ratio, which may be from a smaller cell or fewer k-points. A small v is a vacancy. For modes of heavier atoms, r²SCAN passed a check against 45 measured lines in semiconductors, with none in an oxide. It found no mode for one. Its harmonic values of the rest were 2.0% off on average and 9% at worst, and its changes between defects in one host were 8% off, with the right sign in 269 of the 270 that were over 3%. HSE06 was about 2% off, and PBEsol and RPBE 3 to 4% too low."], "members": [{"member": "P_In–v_In(-1)", "note": "In r²SCAN it lies 20% above the host's phonon bands. The light atom with the largest share is P (60%), which is nearest to P at 2.19 Å and P at 2.28 Å.", "r²SCAN": 409.0, "HSE06": 421.0, "PBEsol": 399.0, "RPBE": 404.0}, {"member": "Mg_In–P_In(+1)", "note": "In r²SCAN it lies 17% above the host's phonon bands. The light atom with the largest share is P (61%), which is nearest to P at 2.23 Å and P at 2.27 Å.", "r²SCAN": 398.0, "HSE06": 415.0, "PBEsol": 391.0, "RPBE": 397.0}, {"member": "Mg_In–P_In(-1)", "note": "In r²SCAN it lies 21% above the host's phonon bands. The light atom with the largest share is P (54%), which is nearest to P at 2.23 Å and P at 2.26 Å.", "r²SCAN": 413.0, "HSE06": 427.0, "PBEsol": 404.0, "RPBE": 412.0}, {"member": "Mg_In–P_In(0)", "note": "In r²SCAN it lies 10% above the host's phonon bands. The light atom with the largest share is P (53%), which is nearest to P at 2.25 Å and P at 2.30 Å.", "r²SCAN": 375.0, "HSE06": 388.0, "PBEsol": 370.0, "RPBE": 377.0}, {"member": "P_In–P_In(+2)", "note": "In r²SCAN it lies 15% above the host's phonon bands. The light atom with the largest share is P (33%), which is nearest to P at 2.25 Å and P at 2.29 Å. It's sensitive to the cell's size.", "r²SCAN": 391.0}, {"member": "P_In–P_In(-2)", "note": "In r²SCAN it lies 44% above the host's phonon bands. The light atom with the largest share is P (52%), which is nearest to P at 2.16 Å and P at 2.17 Å.", "r²SCAN": 492.0, "HSE06": 506.0, "PBEsol": 476.0, "RPBE": 480.0}, {"member": "P_In–P_In(0)", "note": "In r²SCAN it lies 28% above the host's phonon bands. The light atom with the largest share is P (55%), which is nearest to P at 2.19 Å and P at 2.22 Å.", "r²SCAN": 436.0, "HSE06": 453.0, "PBEsol": 418.0, "RPBE": 428.0}, {"member": "P_In–S_P(+1)", "note": "In r²SCAN it lies 14% above the host's phonon bands. The light atom with the largest share is P (45%), which is nearest to P at 2.27 Å and P at 2.27 Å.", "r²SCAN": 387.0, "HSE06": 405.0, "PBEsol": 375.0, "RPBE": 387.0}, {"member": "P_In–Se_P(+1)", "note": "In r²SCAN it lies 14% above the host's phonon bands. The light atom with the largest share is P (46%), which is nearest to P at 2.27 Å and P at 2.27 Å.", "r²SCAN": 389.0, "HSE06": 406.0, "PBEsol": 377.0, "RPBE": 390.0}, {"member": "Cd_In–P_In(+1)", "note": "In r²SCAN it lies 16% above the host's phonon bands. The light atom with the largest share is P (62%), which is nearest to P at 2.23 Å and P at 2.27 Å.", "r²SCAN": 395.0, "HSE06": 411.0, "PBEsol": 383.0, "RPBE": 394.0}, {"member": "Cd_In–P_In(-1)", "note": "In r²SCAN it lies 21% above the host's phonon bands. The light atom with the largest share is P (53%), which is nearest to P at 2.23 Å and P at 2.26 Å.", "r²SCAN": 412.0, "HSE06": 426.0, "PBEsol": 399.0, "RPBE": 411.0}, {"member": "Cd_In–P_In(0)", "note": "In r²SCAN it lies 10% above the host's phonon bands. The light atom with the largest share is P (53%), which is nearest to P at 2.25 Å and P at 2.29 Å.", "r²SCAN": 377.0, "HSE06": 391.0, "PBEsol": 369.0, "RPBE": 381.0}, {"member": "P_In–Sn_In(+1)", "note": "In r²SCAN it lies 17% above the host's phonon bands. The light atom with the largest share is P (52%), which is nearest to P at 2.26 Å and P at 2.26 Å.", "r²SCAN": 399.0, "HSE06": 416.0, "PBEsol": 385.0, "RPBE": 399.0}], "agreement": {"margin": 10.0, "all methods": {"on_each_member's_sign": {"agree": 12, "disagree": 0}, "on_each_pair's_order": {"agree": 43, "disagree": 0, "too_close_to_tell": 23}}, "HSE06 against r²SCAN": {"on_each_member's_sign": {"agree": 12, "disagree": 0}, "on_each_pair's_order": {"agree": 48, "disagree": 0, "too_close_to_tell": 18}, "mean_difference": 15.2, "mean_absolute_difference_as_percent_of_the_mean_size": 3.7, "mean_absolute_difference_in_changes_between_members_as_percent_of_their_mean_size": 6.9}, "PBEsol against r²SCAN": {"on_each_member's_sign": {"agree": 12, "disagree": 0}, "on_each_pair's_order": {"agree": 46, "disagree": 0, "too_close_to_tell": 20}, "mean_difference": -11.3, "mean_absolute_difference_as_percent_of_the_mean_size": 2.8, "mean_absolute_difference_in_changes_between_members_as_percent_of_their_mean_size": 13.5}, "RPBE against r²SCAN": {"on_each_member's_sign": {"agree": 12, "disagree": 0}, "on_each_pair's_order": {"agree": 47, "disagree": 0, "too_close_to_tell": 19}, "mean_difference": -1.83, "mean_absolute_difference_as_percent_of_the_mean_size": 0.7, "mean_absolute_difference_in_changes_between_members_as_percent_of_their_mean_size": 14.6}}}]}